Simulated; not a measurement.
{"formula": "Ca2CmNbO6", "space_group": "Pc", "property": "magnetic ground state among collinear orders", "method": {"name": "r²SCAN", "program": "dft", "known_error": "On compounds of Ce, Yb and the actinides in our tests, it told rightly whether a magnet has a net moment or is an antiferromagnet in 29 of 41, and gave moments to 30 of 43 that have no magnetic order."}, "notes": ["The moments are spins alone, and a site's is that within a sphere whose radius is about 0.4 of its atom's shortest bond.", "The values with spin–orbit coupling rest on a further run, with no atom moved and the spins started along c. All the others leave it out.", "Nearly all the compounds of Cm from which the hull is built are copies of like elements' compounds, so a missing competing phase is likelier than usual.", "In a wide-gap oxide of Ti, V, Nb, Ta, Mo or W, the gap in r²SCAN is typically 0 to 15% below the measured edge of absorption, by our tests.", "With spin–orbit coupling a gap in r²SCAN is usually too narrow, so it needn't be nearer the real one than the gap without."], "caution": "Some of these results are doubtful; see the notes after them.", "structure": {"cell": {"a": 5.587, "b": 5.881, "c": 9.827, "beta": 124.35}, "sites": [["Ca", "2a", 0, 0.1939, 0], ["Ca", "2a", 0.2292, 0.2462, 0.7465], ["Cm", "2a", 0.4565, 0.3102, 0.4907], ["Nb", "2a", 0.729, 0.2472, 0.2453], ["O", "2a", 0.0814, 0.0732, 0.3057], ["O", "2a", 0.39, 0.4274, 0.1943], ["O", "2a", 0.4942, 0.0401, 0.6744], ["O", "2a", 0.6208, 0.3049, 0.0182], ["O", "2a", 0.8322, 0.1904, 0.476], ["O", "2a", 0.9819, 0.474, 0.8217]], "relaxed_in": "r²SCAN", "starting_structure": "a guess, made by putting other elements into another crystal's structure, with its cell estimated from like compounds, by learned potentials and a fit to DFT's volumes"}, "values": {"magnetic_order": "antiferromagnetic", "kind_of_order_is_decided_in_this_method": false, "net_moment_μB_per_formula_unit": 0.0, "site_moments_μB": {"Cm": [6.34, -6.34]}, "with_spin_orbit": {"sizes_of_spin_moments_μB": {"Cm": 6.16}}, "without_it_on_the_same_k_points": {"sizes_of_spin_moments_μB": {"Cm": 6.34}}, "list_of_orders": [{"order": "the ground state's order (spins opposed in none of the Cm–Cm pairs at 5.40 Å, all at 5.42 Å and all at 5.88 Å)", "energy_meV_per_magnetic_atom": -0.3}, {"order": "spins opposed in half of the Cm–Cm pairs at 5.40 Å, half at 5.42 Å and all at 5.88 Å", "energy_meV_per_magnetic_atom": -0.3}, {"order": "spins opposed in all of the Cm–Cm pairs at 5.40 Å, none at 5.42 Å and all at 5.88 Å", "energy_meV_per_magnetic_atom": -0.2}, {"order": "spins opposed in none of the Cm–Cm pairs at 5.40 Å, none at 5.42 Å and all at 5.88 Å", "energy_meV_per_magnetic_atom": -0.2}, {"order": "parallel spins", "energy_meV_per_magnetic_atom": 0}]}, "ground_state": {"method": "r²SCAN", "program": "dft", "energy_above_hull_meV_per_atom": 1}, "notes_on_the_results": {"notes": ["By their coarse meshes of k-points, the list's energies can be several meV off.", "The lowest orders that were compared lie within 1 meV per magnetic atom of each other, so in this method the crystal would order only below about 10 K, if at all, unless other pairs of spins couple more strongly.", "The magnetic order is undecided, since the lowest states are too close to rank with confidence. One of them has a net moment of 7.0 μB per formula unit, and the values are for another. Spins are parallel out to 5.40 Å, and opposed in all of the Cm–Cm pairs at 5.42 Å and in all at 5.59 Å. The spins form (110) layers 1.4 to 2.3 Å apart, two up and two down. The pairs that O bridges at over 140° are Cm–O–Cm at 5.40 Å (156°), all parallel.", "This is the lowest state found from 12 collinear starts. The list's distances and energies, per Cm, are from rougher runs with fewer k-points, on the structure relaxed from parallel spins. With the full k-points, and relaxed only where that promised a gain, this state lies 0.3 meV per Cm below parallel spins. Relaxing this order promised next to no gain, so its structure is the one to which the parallel start relaxed. The gap depends on the order: in r²SCAN and on the same k-points, another state, with a net moment of 7.0 μB per formula unit, has a gap that is 0.17 eV narrower. The list leaves out further states, from −0.2 up.", "The ground state's band edges weren't searched for again with spin–orbit coupling, so its gap with that may be too wide."]}}